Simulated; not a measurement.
{"property": "the binding of an adsorbed atom to a step, and its effect on the step's energy", "crystal": "bcc Mo", "terrace": "(110)", "step": "the step along [1-11]", "guest": "P", "series": ["Adsorbed atoms at the step along [1-11] on Mo(110), by the guest", "P adsorbed at steps, by the surface and its step"], "method": "Plane-wave PAW DFT in VASP 6.6.1, in r²SCAN+rVV10, PBEsol and RPBE, with the datasets P and Mo_pv (made for PBE), a cutoff of 400 eV and 0.3 eV of first-order Methfessel–Paxton smearing, from which the energies are extrapolated to none. In rVV10, b is 11.95. PBEsol relaxed the atoms, keeping their symmetry, until no force passed 0.018 eV/Å, with rough real-space projectors and 8 k-points in the whole zone. Each method's energy is a single point on that structure, stretched to the method's own bulk lattice, on 18 k-points in PBEsol and as dense a mesh in the others. The runs have no spin. There is no spin–orbit, zero-point or thermal term. No reconstruction was tried, though some real faces and edges have one. The slab is a (5 4 -1) vicinal face of 69 atoms, about 5 layers thick with its lowest 33 atoms held, whose terraces are 11.5 Å wide. It has one guest in each 8.1 Å along the steps. All sites share that cell and k-mesh, and the single points have a dipole correction.", "definitions": "The guest was relaxed from 4 hollow, bridge and top sites in the terrace's middle, and from 7 at the step: the hollows beside its edge or its foot, which is the lower terrace's first bare row, and the edge's bridges and tops. Of those starts, 5 were stopped after at most 15 steps, while still moving and over 0.5 eV above the lowest at the same place. Starts that ended alike are listed once, and one that slid to a repeat of a terrace's site nearer to a step is left out, though it can lie lower. Up to three sites at each place, within 0.15 eV of its lowest, then had each method's single point. No vibrations were calculated, so some sites may be saddles. Sites under the surface, at kinks or in place of a host's atom weren't tried, and may lie lower. The binding is the lowest energy in the terrace's middle less the lowest at the step, so a positive one means that the guest gathers at steps. The ratio of occupancies is the Boltzmann factor of that alone, for dilute guests in equilibrium. The change in the step's energy is for moving one guest from the terraces to each 8.1 Å of step. Distances are PBEsol's, with the edge and the terrace's plane taken at the unrelaxed sites, and neighbours' coordinates are along the step, across it towards the lower terrace, and up from the terrace. A change in the work function is from the clean slab's, is converged only to about 0.04 eV, and is left out where a run's density hadn't settled enough for that.", "known_errors": "This method missed our check against 30 observations of whether a guest gathers at steps, which asked it to beat always guessing steps. The sign of r²SCAN+rVV10's binding was right in 27 of the 29 that it was run on, and PBEsol's and RPBE's in 28 of 30, exactly as many as by that guess. Every wrong sign was that of a binding within about 0.06 eV of zero, and r²SCAN+rVV10's for Fe in Pt compared unlike magnetic states. The test is weak: only two of the observed guests stay on terraces, several were seen as rows and not as single atoms, and it doesn't test the binding's size. Those counts are for our usual k-mesh. On a denser one, r²SCAN+rVV10's binding of S on Cu(100) goes from just under zero to 0.02 eV, which makes that sign wrong too. The cell's size is the largest numerical error that we found. In PBEsol tests of guests on Cu, Mo and Ru, terraces about 1.5 times as wide moved the binding by 0.01 to 0.12 eV, which is 5 to 40% of those over 0.1 eV. From five to seven layers, that of Cu in Mo ranged from 0.30 to 0.35 eV. From five to eight, that of In in Cu fell from 0.13 to 0.09 eV, though on a denser k-mesh only from 0.11 to 0.10. Denser meshes moved four guests' bindings by at most 0.02 eV (17%), but that of S on a thinner slab of Cu(100) from 0.03 to 0.06 eV. For 40 guests on Cu and Ag that we chose for their sensitivity to the mesh, one 1.4 times as dense each way as our usual one moved the bindings by a median of 0.03 eV and by at most 0.05 eV, and those over 0.1 eV by 4 to 30%. On Al, a mesh 1.7 times as dense each way as our usual one moved them by up to 0.05 eV, which took that of Ag from 0.25 to 0.20 eV (20%). Relaxing in each method moved those of In and O on Cu, which have no spin, by under 0.01 eV (5%). In r²SCAN+rVV10 it lowered that of Mo in Cu, whose moment differs between methods, by 0.03 eV (19%). Randomly moved starts found no lower site in four cases.", "binding_to_the_step_eV": {"r²SCAN+rVV10": 0.32, "PBEsol": 0.38, "RPBE": 0.25}, "agreement": "The methods agree on its sign, and their range is 42% of their mean.", "lowest_at_the_step": {"r²SCAN+rVV10": "site 2", "PBEsol": "site 2", "RPBE": "site 2"}, "check_of_the_k_mesh": "On the relaxations' mesh, which is about 1.5 times as coarse each way, PBEsol's binding changes by +26 meV (7%), and its energies relative to the terrace by up to 26 meV. The values' own mesh usually errs by much less.", "log10_of_the_ratio_of_the_best_step_site's_occupancy_to_the_best_terrace_site's": {"25 °C": {"r²SCAN+rVV10": 5.5, "PBEsol": 6.4, "RPBE": 4.2}, "200 °C": {"r²SCAN+rVV10": 3.5, "PBEsol": 4.1, "RPBE": 2.6}, "400 °C": {"r²SCAN+rVV10": 2.4, "PBEsol": 2.8, "RPBE": 1.8}}, "change_in_the_step's_energy_at_this_coverage_meV_per_ang": {"r²SCAN+rVV10": -40, "PBEsol": -47, "RPBE": -30}, "clean_step_energy_from_thicker_slabs_meV_per_ang": {"r²SCAN+rVV10": 179, "PBEsol": 168, "RPBE": 142}, "sites": [{"site": 1, "place": "on the terrace", "nearest_atoms": "4 Mo of the terrace at 2.36 to 2.73 Å", "above_the_terrace's_plane_ang": 1.62, "energy_relative_to_the_lowest_on_the_terrace_eV": {"r²SCAN+rVV10": 0.0, "PBEsol": 0.0, "RPBE": 0.0}, "change_in_the_work_function_eV": {"PBEsol": 0.11}, "neighbours_from_the_guest_ang": ["Mo -0.98 1.31 -1.70", "Mo 0.95 -1.38 -1.69", "Mo 1.74 1.23 -1.62", "Mo -1.77 -1.30 -1.63"]}, {"site": 2, "place": "at the step", "nearest_atoms": "2 Mo of the foot at 2.46 to 2.59 Å, 1 Mo of the terrace at 2.47 Å and 1 Mo of the edge at 2.49 Å", "beyond_the_edge_ang": 2.33, "above_the_edge_ang": -0.38, "energy_relative_to_the_lowest_on_the_terrace_eV": {"r²SCAN+rVV10": -0.32, "PBEsol": -0.38, "RPBE": -0.25}, "neighbours_from_the_guest_ang": ["Mo 1.18 -1.07 -1.88", "Mo -0.66 1.51 -1.84", "Mo -0.69 -2.39 0.21", "Mo -1.59 -1.01 -1.78", "Mo 2.05 1.49 -1.85", "Mo 2.05 -2.38 0.22"]}], "clean_slab_in_PBEsol": {"work_function_eV": 4.45, "atom_of_the_terrace": {"neighbours_within_3.3_ang": 10, "filled_d_states'_centre_relative_to_the_Fermi_level_eV": -2.32}, "atom_of_the_foot": {"neighbours_within_3.3_ang": 12, "filled_d_states'_centre_relative_to_the_Fermi_level_eV": -2.53}, "atom_of_the_edge": {"neighbours_within_3.3_ang": 8, "filled_d_states'_centre_relative_to_the_Fermi_level_eV": -2.2}}, "bulk_lattices_ang": {"r²SCAN+rVV10": {"a": 3.149}, "PBEsol": {"a": 3.128}, "RPBE": {"a": 3.174}}, "run_times": ["r²SCAN+rVV10 fit of a bulk lattice, in VASP (1 atoms): 108 s on 16 vCPUs (AMD EPYC).", "PBEsol fit of a bulk lattice, in VASP (1 atoms): 34 s on 16 vCPUs (AMD EPYC).", "RPBE fit of a bulk lattice, in VASP (1 atoms): 27 s on 16 vCPUs (Intel Xeon).", "PBEsol relaxation of a slab, in VASP (23 atoms): 602 s on 16 vCPUs (AMD EPYC).", "PBEsol relaxation of a slab, in VASP, which ended unfinished, 9 runs (70 atoms): 1,238 to 1,943 s each on 32 vCPUs (AMD EPYC, Intel Xeon).", "PBEsol relaxation of a slab, in VASP, 6 runs (70 atoms): 959 to 2,569 s each on 32 vCPUs (AMD EPYC, Intel Xeon).", "PBEsol single point of a slab, in VASP, 4 runs (69 to 70 atoms): 595 to 1,593 s each on 32 vCPUs (AMD EPYC, Intel Xeon).", "r²SCAN+rVV10 single point of a slab, in VASP, 2 runs (70 atoms): 1,136 to 1,921 s each on 32 vCPUs (AMD EPYC, Intel Xeon).", "RPBE single point of a slab, in VASP, 2 runs (70 atoms): 1,067 to 1,113 s each on 32 vCPUs (AMD EPYC)."]}